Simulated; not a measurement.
{"property": "energy of slip along a plane", "host": "Ti", "host_structure": "hcp", "slip": "slip by 1/3[1 -1 0 0] on (0 0 0 1)", "condition": "+3% of normal strain", "series": ["The slip by 1/3[1 -1 0 0] on (0 0 0 1) in hcp Ti, by normal strain"], "definition": "It's the generalised stacking-fault energy: the excess over the perfect crystal, for each unit of area, as the crystal above a plane slips on that below. Its highest value is the unstable fault energy, and isn't a dislocation's Peierls barrier. On the straight path the atoms and the cell relax only along the normal. No atom relaxes along the vector, and the plane keeps its smallest cell, so a lower route may exist. The strain lies along the normal, with the plane's lattice held. Every functional's energy is at r²SCAN's constant normal stress, and counts the work done against that, which is most of the strain's effect, so their agreement on it says little.", "method": "r²SCAN, with plane waves and PAW, in a leaning periodic cell of 10 atoms with no vacuum, and one slip plane in its 24 Å. The learned potential PET-MAD mapped 77 shifts, up to 0.6 Å to either side of the straight path, in the unstrained neutral crystal. It found no route over 4% lower, and r²SCAN's top fell by under 2% when it was shaken and freed sideways. The plane waves faded out smoothly about a cutoff of 360 eV, with Gaussian smearing of 0.2 eV, and energies are taken to zero width. It was relaxed on 16×16×2 k-points, and its energy is on 29×29×4. The DFT code's search for lower electronic states ran on each final structure, and included magnetic ones. PBEsol, RPBE and LDA repeated the highest points and the end as single points on r²SCAN's structures, at 330, 330 and 330 eV. The structures were scaled by 0.989 for PBEsol, 1.011 for RPBE and 0.976 for LDA, which brings the pure host to that functional's own volume. There is no spin–orbit coupling, and no vibration or temperature. Neighbours are listed out to 3.51 Å, or to 1.22 times the nearest one's distance if that is more.", "known_errors": "The energy of slip hasn't been checked against measurements. Cells half as long again moved six curves' tops by 0.3% on average. A search on a wider grid, with about four times the points, found no lower unbroken path for any of 20 curves drawn at random. The effect of strain or of carriers hasn't been checked against measurements.", "doubts": ["Some of these results are doubtful; see the notes after them."], "geometry_r2SCAN": {"vector_in_the_printed_cells_ang": [0.0, 1.695, 0.0], "its_length_ang": 1.695, "gap_between_the_atomic_planes_ang": 2.389}, "straight_path": {"highest_energy_mJ_per_m2": {"r2SCAN": 441, "PBEsol": 375, "RPBE": 358, "LDA": 365}, "its_share_of_the_vector": 0.65, "curve_r2SCAN": {"share_of_the_vector": [0.1, 0.2, 0.3, 0.4, 0.5, 0.6, 0.65, 0.7, 0.8, 0.9, 1.0], "energy_mJ_per_m2": [27.5, 99.8, 195, 272, 377, 433, 441, 432, 378, 319, 295], "restoring_stress_GPa": [2.91, 4.76, 5.31, 3.28, 3.58, 1.3, -0.12, -1.51, -3.1, -2.34, 0.0], "expansion_along_the_normal_ang": [0.0, 0.02, 0.04, 0.08, 0.09, 0.1, 0.1, 0.1, 0.09, 0.09, 0.08], "largest_moment_muB": [0.0, 0.0, 0.0, 0.37, 0.0, 0.0, 0.0, 0.0, 0.0, 0.0, 0.0], "shortest_distance_across_the_plane_ang": ["Ti–Ti 2.89", "Ti–Ti 2.88", "Ti–Ti 2.89", "Ti–Ti 2.91", "Ti–Ti 2.93", "Ti–Ti 2.94", "Ti–Ti 2.94", "Ti–Ti 2.93", "Ti–Ti 2.91", "Ti–Ti 2.91", "Ti–Ti 2.95"]}, "at_the_highest_point_r2SCAN": {"on_the_coarser_mesh_mJ_per_m2": 443, "nearest_inequivalent_atoms": [{"element": "Ti", "height_ang": -3.62, "neighbours_ang": "3 Ti at 2.898, 6 Ti at 2.936, 3 Ti at 2.949"}, {"element": "Ti", "height_ang": -1.26, "neighbours_ang": "3 Ti at 2.898, 8 Ti at 2.936, 1 Ti at 3.411"}], "cell_ang": [[2.936, 0.0, 0.0], [1.468, 2.543, 0.0], [0.0, 1.102, 23.994]], "atoms_ang": ["Ti 1.468 0.848 1.132", "Ti 2.936 1.695 3.517", "Ti 1.468 0.848 5.930", "Ti 2.936 1.695 8.281", "Ti 1.468 1.949 10.810", "Ti 2.936 2.797 13.161", "Ti 1.468 1.949 15.574", "Ti 2.936 2.797 17.959", "Ti 1.468 1.949 20.346", "Ti 2.936 2.797 22.739"]}}, "energy_at_the_straight_path's_end_mJ_per_m2": {"r2SCAN": 295, "PBEsol": 291, "RPBE": 255, "LDA": 308}, "perfect_crystal_r2SCAN": {"space_group": "P6_3/mmc (194)", "unstrained_cell_to_which_the_indices_refer": {"a_ang": 2.936, "b_ang": 2.936, "c_ang": 4.639, "alpha": 90.0, "beta": 90.0, "gamma": 120.0}, "bulk_modulus_at_fixed_shape_and_sites_GPa": 117, "stress_xx_yy_zz_GPa_tension_positive": [2.1, 2.1, 5.6], "atoms": [{"element": "Ti", "neighbours_ang": "6 Ti at 2.929, 6 Ti at 2.936"}]}, "notes_on_the_results": {"doubts": ["For 4 of the structures r²SCAN's search found a state with moments on most atoms of an element, of up to 0.6 μB, and up to 3.1 meV an atom lower. The host isn't a magnet, so that was taken as the functional's error, and the state without spin is given. Other structures kept more local moments, so their energies may be too low against these.", "r²SCAN gave atoms moments of up to 0.37 μB, though the host isn't a magnet. It tends to overstate metals' magnetism.", "The straight path has a cusp or a jump between two of its points, so its true top may lie between them."]}, "run_times": ["r²SCAN relaxation of the perfect crystal, in the DFT code (2 atoms): 17 s on 8 vCPUs (AMD EPYC).", "a search of paths of slip on the learned potential PET-MAD (6 atoms): 24 s on 16 vCPUs (Intel Xeon).", "r²SCAN single points of the perfect crystal, in the DFT code (10 atoms): 85 s on 8 vCPUs (AMD EPYC).", "r²SCAN relaxations and single points along a slip, in the DFT code, 3 runs (10 atoms): 646 to 3,347 s each on 16 vCPUs (AMD EPYC, Intel Xeon).", "PBEsol search for the perfect crystal's volume, in the DFT code (2 atoms): 5 s on 8 vCPUs (AMD EPYC).", "PBEsol single points on r²SCAN's structures, in the DFT code (10 atoms): 196 s on 16 vCPUs (AMD EPYC 9755).", "RPBE search for the perfect crystal's volume, in the DFT code (2 atoms): 7 s on 8 vCPUs (AMD EPYC).", "RPBE single points on r²SCAN's structures, in the DFT code (10 atoms): 213 s on 16 vCPUs (AMD EPYC 9755).", "LDA search for the perfect crystal's volume, in the DFT code (2 atoms): 5 s on 8 vCPUs (AMD EPYC).", "LDA single points on r²SCAN's structures, in the DFT code (10 atoms): 161 s on 16 vCPUs (Intel Xeon 6975P-C)."]}